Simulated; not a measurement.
{"series": "Pairs of Al on a site of Si with a defect on a site of Si in 3C-SiC, at the charge -1", "what_changes": "the partner", "about": "These values are gathered from the members' own records, and the series may have further members that aren't given here. A pair of members is compared in the methods that have both. The methods disagree on it if two put it in opposite orders, each by more than any stated margin, and it's otherwise too close to tell if one is within that margin. Signs are counted likewise. A percentage is null where the mean size is within the margin. Agreement between methods doesn't show that they're right.", "quantities": [{"quantity": "the relaxation volume with the Fermi level tied to the valence band's edge, in Å³", "methods_and_checks": ["Plane-wave PAW DFT, from supercells' stresses, with each method on its own lattice. Against measurements, and as a share of their mean size, HSE06 missed the volumes of 12 dopants in Si, Ge, GaAs and diamond by 20% on average, the pressure shifts of 16 levels in Si, Ge, GaAs and InP by 19%, and the traceless dipoles of 6 defects in Si and diamond by 26%, with every clear sign right. Most of those levels' shifts are largely the band's own. No other host was checked, and so no oxide or nitride."], "members": [{"member": "Al on a site of Si", "HSE06": 7.5, "DD-r²SCAN": 7.5, "r²SCAN": 7.3, "HSEsol": 7.3}, {"member": "B on a site of Si", "HSE06": -2.6, "DD-r²SCAN": -2.4, "r²SCAN": -2.6}, {"member": "C on a site of Si", "HSE06": -6.2, "DD-r²SCAN": -5.9, "r²SCAN": -6.0}], "agreement": {"margin": 0.7, "all methods": {"on_each_member's_sign": {"agree": 3, "disagree": 0}, "on_each_pair's_order": {"agree": 3, "disagree": 0}}, "DD-r²SCAN against HSE06": {"on_each_member's_sign": {"agree": 3, "disagree": 0}, "on_each_pair's_order": {"agree": 3, "disagree": 0}, "mean_difference": 0.167, "mean_absolute_difference_as_percent_of_the_mean_size": 3.1, "mean_absolute_difference_in_changes_between_members_as_percent_of_their_mean_size": 2.2}, "r²SCAN against HSE06": {"on_each_member's_sign": {"agree": 3, "disagree": 0}, "on_each_pair's_order": {"agree": 3, "disagree": 0}, "mean_difference": 0.0, "mean_absolute_difference_as_percent_of_the_mean_size": 2.5, "mean_absolute_difference_in_changes_between_members_as_percent_of_their_mean_size": 2.9}}}]}